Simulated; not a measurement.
{"formula": "Fr2VSe3", "space_group": "Cmcm", "property": "orbital make-up of the electronic states", "method": {"name": "r²SCAN+rVV10, with Löwdin's projections of the states", "program": "our DFT code", "known_error": "In our tests on 61 crystals, our DFT code and VASP agreed within 0.05 eV on a centre and 1 point on a share nine times in ten, but another choice of orbitals often changes a share by 10 to 60% of itself, and typically moves a centre by 0.1 eV, or by 0.3 for an early metal's d and 0.7 for a metal's p."}, "notes": ["Our DFT code projects the states on free atoms' orbitals, made orthogonal by Löwdin's method, and our own script averages over energy, so counts and shares are approximate.", "A shell's centre is the mean energy of the middle 80% of its filled states, over all its element's atoms, and its marks are the means around their 10% and 90% points. Its count includes its share of the bonds, so a formally empty shell has one too.", "Energies are from the valence-band top, and states are counted down to −17 eV. A shell may have gaps between its marks, so its centre is a mean and needn't be a level. Weight in a distant band can pull a mark far out, and the centre too.", "The shares of the highest filled and the lowest empty state are means over any states that are degenerate with them. Those within 0.3 eV can differ, since a flatter band nearby can outweigh that state.", "The rest of the states lies in shells that aren't named, such as most elements' outer s, or in no orbital, as between the atoms. Most metals' empty p shells aren't projected on, so their neighbours' counts and shares take in part of that weight.", "These states are calculated without spin–orbit coupling, which would split Se 4p.", "The remaining notes are on the crystal's structure and ground state.", "Nearly all the compounds of Fr from which the hull is built are copies of like elements' compounds, so a missing competing phase is likelier than usual.", "Without a U, the gap in r²SCAN+rVV10 of a compound with moments on an open d shell can be several times too narrow.", "r²SCAN+rVV10 can choose the wrong magnetic order, or give one to a crystal that really has none."], "caution": "The crystal's structure or ground state is in some doubt; see the notes after the results.", "values": {"filled_shells": {"V 3d": {"electrons_per_atom": 3.7, "centre_eV": -1.76, "lower_mark_eV": -4.3, "upper_mark_eV": 0.0}, "Se 4p": {"electrons_per_atom": 4.8, "centre_eV": -2.07, "lower_mark_eV": -3.6, "upper_mark_eV": -0.7}}, "shares_within_0.3_eV_of_the_valence_band_top_percent": {"V 3d": 65, "Se 4p": 32, "the rest": 3}, "shares_within_0.3_eV_of_the_conduction_band_bottom_percent": {"V 3d": 62, "Se 4p": 27, "the rest": 11}, "shares_of_the_highest_filled_state_percent": {"V 3d": 81, "Se 4p": 18, "the rest": 2}, "shares_of_the_lowest_empty_state_percent": {"V 3d": 66, "Se 4p": 20, "the rest": 14}, "other_spins_edge_below_the_valence_band_top_eV": 0.09, "other_spins_edge_above_the_conduction_band_bottom_eV": 0.61, "top_and_bottom_have_opposite_spins": false}, "structure": {"cell": {"a": 12.9, "b": 9.521, "c": 6.811}, "sites": [["Fr", "8g", 0.1565, 0.1639, 0.25], ["V", "4c", 0, 0.5837, 0.25], ["Se", "4c", 0, 0.8256, 0.25], ["Se", "8e", 0.3749, 0, 0]], "relaxed_in": "r²SCAN+rVV10", "starting_structure": "a guess, made by putting other elements into another crystal's structure, with its cell estimated from like compounds, by learned potentials and a fit to DFT's volumes"}, "ground_state": {"method": "r²SCAN+rVV10", "program": "our DFT code", "energy_above_hull_meV_per_atom": 20, "magnetic_order": "ferromagnetic", "kind_of_order_is_decided_in_this_method": false}, "notes_on_the_results": {"notes": ["The remaining notes are on the crystal's structure and ground state.", "The magnetic order is undecided, since the lowest states are too close to rank with confidence.", "The gap depends on the order: in r²SCAN+rVV10 and on the same k-points, another state, with opposed spins and no net moment, has a gap that is 0.06 eV wider."]}, "run_times": {"this_property": ["Our DFT code, r²SCAN+rVV10 single point with density of states (12 atoms, 80 k-points, 8×8×8 k-mesh for the density of states, spin-polarised): 2.6 min on 16 vCPUs (Intel Xeon)."]}}